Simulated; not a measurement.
{"formula": "Zr5Ru6Sb", "space_group": "Immm", "property": "plasma frequency and Fermi velocity", "method": {"name": "r²SCAN", "program": "Our DFT code and BoltzTraP2 26.3.1", "known_error": "In our tests on 28 metals, its plasma frequencies missed the measured ones by 13% in the median and were mostly too high, most of all in the magnets Fe and FeSn, at 1.7 and 2.6 times the measured."}, "notes": ["BoltzTraP2 interpolated the bands from 1178 irreducible k-points. The sums over the Fermi surface are at 300 K, without spin–orbit coupling. The plasma frequency is Drude's, unscreened. All electrons are taken to have one mean free path λ, which isn't calculated. Correlations that make electrons heavier are left out."], "values": {"plasma_frequency_eV": 2.74, "rms_fermi_velocity_1e5_m_per_s": 3.35, "resistivity_times_mean_free_path_1e-16_ohm_m2": 24.6, "lowest_plasma_frequency_eV": 2.03, "highest_plasma_frequency_eV": 3.25, "resistivity_times_mean_free_path_along_best_axis_1e-16_ohm_m2": 18.2, "resistivity_times_mean_free_path_along_worst_axis_1e-16_ohm_m2": 38.2}, "structure": {"cell": {"a": 4.587, "b": 6.489, "c": 13.815}, "sites": [["Zr", "2a", 0, 0, 0], ["Zr", "4i", 0, 0, 0.3372], ["Zr", "4j", 0.5, 0, 0.1685], ["Ru", "4h", 0, 0.2525, 0.5], ["Ru", "8l", 0, 0.2495, 0.1663], ["Sb", "2d", 0.5, 0, 0.5]], "relaxed_in": "r²SCAN", "starting_structure": "a guess, made by putting other elements into another crystal's structure, and relaxing or resizing it with learned potentials"}, "ground_state": {"method": "r²SCAN", "program": "our DFT code", "energy_above_hull_meV_per_atom": 40, "magnetic_order": "none"}, "repeats": [{"of": "a sum over the Fermi surface", "report": ["Fermi surface at 300 K, on the structure that our DFT code relaxed, by BoltzTraP2 on VASP's bands in r²SCAN without spin–orbit coupling.", "The plasma frequency is 3.25 eV along b, 2.78 along a and 2.03 along c, with a root mean square of 2.73. The root-mean-square velocity is 3.34 × 10⁵ m/s. On its own k-mesh and at 300 K, this sum has 0.44 states per eV and atom at the Fermi level.", "With one mean free path for all electrons, the resistivity times that path is 18.2 × 10⁻¹⁶ Ω m² along b, 24.4 along a and 38.2 along c, with a harmonic mean of 24.6.", "Each run chooses its own uniform k-mesh, which here has 8,232 points, so part of any difference from another run may be the mesh's."], "run_times": {"this_calculation": ["BoltzTraP2, band interpolation and Boltzmann transport, 4 runs (12 atoms, 7 bands): from 3 s (66 irreducible k-points) to 8 s (1,178 irreducible k-points) on 4 vCPUs (AMD EPYC), summing to 19 s."]}}], "notes_on_the_results": {"notes": ["The plasma frequency is 3.25 eV along b, 2.78 along a and 2.03 along c, with a root mean square of 2.74. On their own k-mesh, these sums have 0.44 states per eV and atom at the Fermi level.", "The resistivity times λ is 18.2 × 10⁻¹⁶ Ω m² along b, 24.4 along a and 38.2 along c, with a harmonic mean of 24.6."]}, "run_times": {"this_property": ["Our DFT code, r²SCAN single point with band energies, 8 runs (12 atoms, 240 k-points): from 10 s (bands at 66 k-points) to 28 s (bands at 320 k-points) on 16 vCPUs (AMD EPYC), summing to 2.9 min.", "BoltzTraP2, band interpolation and Boltzmann transport, 4 runs (12 atoms, 7 bands): from 3 s (66 irreducible k-points) to 9 s (1,178 irreducible k-points) on 4 vCPUs (AMD EPYC), summing to 18 s.", "Together these used 47 vCPU-minutes."]}}